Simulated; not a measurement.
{"formula": "Fr2CuF6", "space_group": "I4/mmm", "property": "band gap", "method": {"name": "HSE06, without phonons or spin–orbit coupling, but for the values that name the coupling", "program": "dft", "known_error": "In our tests on 44 magnetic insulators of 3d metals, HSE06 missed the measured gap, mostly an edge of absorption, by 0.7 eV on average, and was usually too wide."}, "notes": ["HSE06 can hold up moments and open a false gap in a compound of more than divalent copper that is really a metal.", "That is with the moments along c, and is only an estimate, since a magnet's band edges may be other states in the two methods.", "Coordinates of k are in the reciprocal axes of the conventional cell.", "The remaining notes are on the crystal's structure and ground state.", "Nearly all the compounds of Fr from which the hull is built are copies of like elements' compounds, so a missing competing phase is likelier than usual.", "r²SCAN can choose the wrong magnetic order, or give one to a crystal that really has none."], "caution": "The crystal's structure or ground state is in some doubt; see the notes after the results.", "structure": {"cell": {"a": 6.566, "c": 8.827}, "sites": [["Fr", "4d", 0, 0.5, 0.25], ["Cu", "2a", 0, 0, 0], ["F", "4e", 0, 0, 0.1989], ["F", "8h", 0.2004, 0.2004, 0]], "relaxed_in": "r²SCAN", "starting_structure": "a guess, made by putting other elements into another crystal's structure, with its cell estimated from like compounds, by learned potentials and a fit to DFT's volumes"}, "values": {"band_gap_eV": 2.03, "gap_type": "direct", "valence_top_at": "zone-boundary point k = (0, 0, 1)", "conduction_bottom_at": "zone-boundary point k = (0, 0, 1)", "least_direct_gap_eV": 2.03, "band_gap_with_spin_orbit_eV": 2.04, "sizes_of_the_largest_moments_within_atomic_spheres_μB": {"Cu": 0.52, "F": 0.14}}, "ground_state": {"method": "r²SCAN", "program": "dft", "energy_above_hull_meV_per_atom": 0, "band_gap_eV": 0.35, "band_gap_with_spin_orbit_eV": 0.36, "magnetic_order": "ferromagnetic", "kind_of_order_is_decided_in_this_method": false}, "notes_on_the_results": {"notes": ["Both edges belong to the majority spin.", "The gap with spin–orbit coupling is HSE06's, plus the 0.01 eV that the coupling adds to the gap in r²SCAN on this structure.", "The coupling changes the ground state's gap by at most a third, and on average narrows its direct gaps by under a third of the least one, so the bands are taken not to be inverted by it.", "The remaining notes are on the crystal's structure and ground state.", "The crystal's relaxation began in space group Fm-3m with 9 atoms in the primitive cell, and didn't keep that symmetry.", "The magnetic order is undecided, since the lowest states are too close to rank with confidence."]}, "run_times": {"this_property": ["HSE06 single point with band energies (9 atoms, 75 k-points, bands at 6 k-points, spin-polarised): 24 s on 32 vCPUs (Intel Xeon)."]}}